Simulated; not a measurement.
{"series": "Sn clusters on W(110), with half a layer of O in threefold hollows (2×1)", "what_changes": "the number of atoms", "about": "These values are gathered from the members' own records, and the series may have further members that aren't given here. A pair of members is compared in the methods that have both. The methods disagree on it if two put it in opposite orders, each by more than any stated margin, and it's otherwise too close to tell if one is within that margin. Signs are counted likewise. A percentage is null where the mean size is within the margin. Agreement between methods doesn't show that they're right.", "quantities": [{"quantity": "binding of the last atom, against a lone adatom, in eV", "methods_and_checks": ["Slab DFT in our DFT code, on the lowest flat and heaped clusters that a search with learned potentials and DFT found. Each semilocal method relaxed those, and any hybrid's or VASP's values are single points. A positive binding is a gain. One that breaks or much stretches a bond of the slab counts as reacted, and is used only where no other was found, or where most clusters react. A cluster is heaped if an atom sits on top of others, or stands over 1.2 Å above one and clearly further from the slab, so an upright one counts. Any other is called flat, and can be tilted, puckered or even three-dimensional. Either may be a saddle. This method missed our own marks against measurements. In r²SCAN+rVV10, dimers' binding on metals had a median error of 47% (0.09 eV; always guessing the measured median gives 34%), too strong in 6 of 14, with the right sign in 10 of 11 changes over 0.1 eV. Lone atoms' binding, nearly all on metals, had a median error of 26% (0.53 eV; always guessing the measured median gives 15%), too strong in 21 of 26, with the right sign in 48 of 62 changes over 0.1 eV. Whether the flat cluster of six is the lower gave the observed wetting in 50 of 59 pairs, and wrongly said 'wets' in 9 and 'does not wet' in 0, while guessing that metals alone are wetted gets 50. No nitride, silica or passivated face was among these. The search can miss a form's lowest cluster, and the slab, its mesh or a sheet's cell can be too small. A search of twice the effort from another seed, on 25 random pairs whose surface mostly stays intact, ended over 0.1 eV lower for 8 of 129 structures and as much higher for 1 (by at most 1.2 eV, or 11% of that one's binding against free atoms). It found 6 forms that the first hadn't, and missed 3. With a denser mesh (and a metal one layer thicker) or a wider sheet, the binding per atom of 12 clusters of four against free atoms moved by at most 0.09 eV (2%). Heaped less flat moved by at most 0.11 eV (10% of its mean size), but for one case whose new search missed the lowest heap, by 2.0 eV."], "members": [{"member": "2 atoms", "note": "Its own record lists doubts.", "r²SCAN+rVV10": 0.03, "RPBE": -0.01, "PBEsol": 0.07}, {"member": "3 atoms", "note": "Its own record lists doubts.", "r²SCAN+rVV10": -0.02, "RPBE": -0.1, "PBEsol": -0.05}, {"member": "4 atoms", "note": "Its flat form's atoms differ in height by 1.0 Å, so that form isn't a level layer. Its own record lists doubts.", "r²SCAN+rVV10": -0.3, "RPBE": -0.46, "PBEsol": -0.4}, {"member": "5 atoms", "note": "Its flat form's atoms differ in height by 0.9 Å, so that form isn't a level layer. Its own record lists doubts.", "r²SCAN+rVV10": 0.08, "RPBE": 0.0, "PBEsol": 0.14}, {"member": "6 atoms", "note": "Its flat form's atoms differ in height by 0.9 Å, so that form isn't a level layer. Its own record lists doubts.", "r²SCAN+rVV10": 0.12, "RPBE": -0.06, "PBEsol": 0.06}], "agreement": {"margin": 0.05, "all methods": {"on_each_member's_sign": {"agree": 1, "disagree": 1, "too_close_to_tell": 3}, "on_each_pair's_order": {"agree": 5, "disagree": 0, "too_close_to_tell": 5}}, "RPBE against r²SCAN+rVV10": {"on_each_member's_sign": {"agree": 1, "disagree": 1, "too_close_to_tell": 3}, "on_each_pair's_order": {"agree": 5, "disagree": 0, "too_close_to_tell": 5}, "mean_difference": -0.108, "mean_absolute_difference_as_percent_of_the_mean_size": 98.2, "mean_absolute_difference_in_changes_between_members_as_percent_of_their_mean_size": 38.3}, "PBEsol against r²SCAN+rVV10": {"on_each_member's_sign": {"agree": 3, "disagree": 0, "too_close_to_tell": 2}, "on_each_pair's_order": {"agree": 6, "disagree": 0, "too_close_to_tell": 4}, "mean_difference": -0.018, "mean_absolute_difference_as_percent_of_the_mean_size": 52.7, "mean_absolute_difference_in_changes_between_members_as_percent_of_their_mean_size": 44.7}}}, {"quantity": "heaped less flat, for the whole cluster (positive if flat is lower), in eV", "methods_and_checks": ["Slab DFT in our DFT code, on the lowest flat and heaped clusters that a search with learned potentials and DFT found. Each semilocal method relaxed those, and any hybrid's or VASP's values are single points. A positive binding is a gain. One that breaks or much stretches a bond of the slab counts as reacted, and is used only where no other was found, or where most clusters react. A cluster is heaped if an atom sits on top of others, or stands over 1.2 Å above one and clearly further from the slab, so an upright one counts. Any other is called flat, and can be tilted, puckered or even three-dimensional. Either may be a saddle. This method missed our own marks against measurements. In r²SCAN+rVV10, dimers' binding on metals had a median error of 47% (0.09 eV; always guessing the measured median gives 34%), too strong in 6 of 14, with the right sign in 10 of 11 changes over 0.1 eV. Lone atoms' binding, nearly all on metals, had a median error of 26% (0.53 eV; always guessing the measured median gives 15%), too strong in 21 of 26, with the right sign in 48 of 62 changes over 0.1 eV. Whether the flat cluster of six is the lower gave the observed wetting in 50 of 59 pairs, and wrongly said 'wets' in 9 and 'does not wet' in 0, while guessing that metals alone are wetted gets 50. No nitride, silica or passivated face was among these. The search can miss a form's lowest cluster, and the slab, its mesh or a sheet's cell can be too small. A search of twice the effort from another seed, on 25 random pairs whose surface mostly stays intact, ended over 0.1 eV lower for 8 of 129 structures and as much higher for 1 (by at most 1.2 eV, or 11% of that one's binding against free atoms). It found 6 forms that the first hadn't, and missed 3. With a denser mesh (and a metal one layer thicker) or a wider sheet, the binding per atom of 12 clusters of four against free atoms moved by at most 0.09 eV (2%). Heaped less flat moved by at most 0.11 eV (10% of its mean size), but for one case whose new search missed the lowest heap, by 2.0 eV."], "members": [{"member": "3 atoms", "note": "Its own record lists doubts.", "r²SCAN+rVV10": 0.86, "RPBE": 0.56, "PBEsol": 0.83}, {"member": "4 atoms", "note": "Its flat form's atoms differ in height by 1.0 Å, so that form isn't a level layer. Its own record lists doubts.", "r²SCAN+rVV10": 0.58, "RPBE": 0.19, "PBEsol": 0.43}, {"member": "5 atoms", "note": "Its flat form's atoms differ in height by 0.9 Å, so that form isn't a level layer. Its own record lists doubts.", "r²SCAN+rVV10": 0.77, "RPBE": 0.4, "PBEsol": 0.75}, {"member": "6 atoms", "note": "Its flat form's atoms differ in height by 0.9 Å, so that form isn't a level layer. Its own record lists doubts.", "r²SCAN+rVV10": 0.7, "RPBE": 0.33, "PBEsol": 0.7}], "agreement": {"margin": 0.05, "all methods": {"on_each_member's_sign": {"agree": 4, "disagree": 0}, "on_each_pair's_order": {"agree": 5, "disagree": 0, "too_close_to_tell": 1}}, "RPBE against r²SCAN+rVV10": {"on_each_member's_sign": {"agree": 4, "disagree": 0}, "on_each_pair's_order": {"agree": 6, "disagree": 0}, "mean_difference": -0.357, "mean_absolute_difference_as_percent_of_the_mean_size": 49.1, "mean_absolute_difference_in_changes_between_members_as_percent_of_their_mean_size": 29.7}, "PBEsol against r²SCAN+rVV10": {"on_each_member's_sign": {"agree": 4, "disagree": 0}, "on_each_pair's_order": {"agree": 5, "disagree": 0, "too_close_to_tell": 1}, "mean_difference": -0.05, "mean_absolute_difference_as_percent_of_the_mean_size": 6.9, "mean_absolute_difference_in_changes_between_members_as_percent_of_their_mean_size": 50.5}}}]}